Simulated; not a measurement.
{"material": "Fm-3m Rh(100) on I-4 Cu₂ZnGeTe₄(001)", "family": "metals on semiconductors and insulators", "design": {"substrate": "Cu2ZnGeTe4", "film": "Rh", "fit": 1}, "method": "One abrupt interface between two stoichiometric slabs in vacuum, at 0 K, with the film strained to the substrate. Indices are on the axes of each space group's standard setting. Each crystal was relaxed beforehand in r²SCAN+rVV10 in VASP. The learned potential PET-MAD ranked its faces and endings, and with D3 chose the arrangement, and but for magnetic metals and some other magnets set the film's thinning and inner displacements and each slab's far face, which DFT holds as they are. r²SCAN+rVV10 in our DFT code (PAW, 480 eV, dipole correction) relaxed up to 6 Å on each side of the interface, and the same atoms of each slab alone, for up to three pairs of endings. The values are those of the pair with the highest work of separation less the cost of its two cuts, which is the potential's less what the bare slabs gain in DFT. Band edges are those of the unstrained bulk crystals in HSE06, plus any spin–orbit shift from r²SCAN in VASP, lined up by the atoms' potentials in each slab's middle, and followed to the interface along any field there.", "check_against_measurements": {"summary": "The barriers were compared with published measurements on 249 pairs, whatever face was measured and with a pair's two barriers related by its measured gap, and were 0.45 eV off for electrons and 0.53 for holes (root mean square), with the largest misses on wide gaps. Their differences between two substrates under one metal beat predicting none, though for electrons only narrowly without the gaps of over 5 eV, but those between two metals on one substrate didn't: they were 0.44 eV off against 0.38, though 70% of those measured at 0.2 eV or more had the right sign. The works were compared with those of 62 pairs, mostly from liquid drops on ceramics or glass and then raised by 28% (the median by which the solid metals' calculated surface energies exceed their liquids' measured surface tensions), and were 0.76 J/m² too high on average, most of all on nitrides, SiC and diamond, and their differences were worse than predicting none (1.04 against 0.54 J/m²). The dipole is unchecked. Where two metals' barriers were calculated to differ by 0.65 eV or more, the measured difference was typically a third of that, so a ranking of metals is the calculation's, and may not hold in real contacts. The 25 electron barriers that were calculated at 0.6 eV or less, with 1.5 eV or more for holes, were 0.5 eV too low on average. About a fifth of the library was added after this comparison: most of its magnets, ordered alloys and semimetals, every crystal of over 24 atoms, and those with Pr, Nd or a noble gas. Eleven electron barriers with those metals, seven of them Cr's, were then 0.77 eV off, or 0.43 without Cr on BN, which was 2.2 eV too low. Three more were stopped unfinished.", "properties": {"electron barrier": {"bar": "missed, with an error in a change of substrate of 0.63 eV, against a bar of 0.40 and 1.31 for predicting no change", "least_change_taken_as_resolved": "0.65 eV"}, "hole barrier": {"bar": "missed, with an error in a change of substrate of 0.80 eV, against a bar of 0.40 and 1.71 for predicting no change", "least_change_taken_as_resolved": "0.8 eV"}}, "failed": {"a barrier's change between two metals on one substrate": "an error of 0.44 eV, against a bar of 0.40 and 0.38 for predicting no change", "work of separation": "an error in a change of 1.04 J/m², against a bar of 0.45 and 0.54 for predicting no change"}}, "warnings": ["Spin–orbit coupling may close or invert Cu₂ZnGeTe₄'s gap, which these edges don't allow for, so they may be out by a few tenths of an eV.", "Nothing tests how far the two crystals would react in time, or whether this interface could be grown. Other faces, endings or oxygen contents can give very different values."], "caution": "Some of these results are doubtful; see the notes after them.", "substrate": {"formula": "Cu2ZnGeTe4", "space_group": "I-4", "lattice_lengths_A": [5.994, 5.994, 11.93], "face": "(001)", "cells_in_the_ending": 2, "outer_planes_before_relaxing": "CuGe, Te₄ at 1.5 Å, Cu₂Zn₂ at 3.0 Å", "on_the_relaxed_bare_face": "each element's outermost atom lies at a depth of 0.0 Å for Ge, 0.1 Å for Te, 0.4 Å for Cu and 1.7 Å for Zn", "hse06_gap_eV": 0.39, "r2scan_rvv10_gap_without_spin_orbit_coupling_eV": 0.04, "spin_orbit_coupling_included": true, "bare_ionisation_energy_eV": 5.48, "bare_electron_affinity_eV": 5.09}, "film": {"formula": "Rh", "space_group": "Fm-3m", "lattice_lengths_A": [3.795, 3.795, 3.795], "face": "(100)", "cells_in_the_ending": 1, "outer_planes_before_relaxing": "Rh, Rh at 1.9 Å", "note": "The lattice lengths are the unstrained crystal's, and the bare levels the strained film's.", "bare_work_function_eV": 5.17}, "fit": "10 cells of Rh(100) on 2 of Cu₂ZnGeTe₄(001), with [021] along [110], in 71.9 Å² and 134 atoms; the film is strained by −0.1% and −0.1% in the plane and +0.2% along its normal", "values": {"electron_barrier_eV": 0.09, "hole_barrier_eV": 0.3, "work_of_separation_J_per_m2": 2.9, "shortest_distance_across_A": 2.43, "interface_dipole_eV": -0.02}, "standard_errors": {"electron_barrier_eV": 0.2, "hole_barrier_eV": 0.2, "interface_dipole_eV": 0.2}, "definitions": {"electron_barrier_eV": "The substrate's conduction edge less the Fermi level.", "hole_barrier_eV": "The Fermi level less the substrate's valence edge.", "work_of_separation_J_per_m2": "The energy to part the interface into two relaxed slabs, with the film still strained.", "shortest_distance_across_A": "The shortest distance between an atom of the substrate and one of the film.", "interface_dipole_eV": "How far joining raises the film's levels against the substrate's, from where a common vacuum level puts them.", "standard_errors": "Rough allowances for tied endings, a field in a slab, charge in r²SCAN's bands or a semimetal's gap on the k-mesh. They aren't statistical, and leave out the method's own error."}, "search": ["the learned potential PET-MAD, with D3's dispersion, relaxed 32 placings, and has a work of separation of 2.87 J/m² for this one", "Cu₂ZnGeTe₄(001) is made neutral by a partly filled outer plane, and ends, before relaxing and in 2 cells of its face, in CuGe, Te₄ at 1.5 Å, Cu₂Zn₂ at 3.0 Å"], "other_endings": [], "bonding": "shortest distance across 2.43 Å (Rh–Ge, the film's atom first); contacts within 1.17 times their covalent radii and 0.7 Å of both atoms' shortest: Rh–Ge 5.6 per nm² at 2.43–2.64 Å, Rh–Te 16.7 per nm² at 2.56–2.71 Å, Rh–Cu 12.5 per nm² at 2.57–3.17 Å", "structure": {"cell_A": [[5.994, 5.994, 0.0], [-5.994, 5.994, 0.0], [0.0, 0.0, 48.0]], "symbols": "Cu Ge Te Te Te Te Cu Zn Cu Zn Te Te Te Te Cu Ge Cu Ge Te Te Te Te Cu Zn Cu Zn Te Te Te Te Cu Ge Cu Ge Te Te Te Te Cu Zn Cu Zn Te Te Te Te Cu Ge Cu Ge Te Te Te Te Cu Zn Cu Zn Te Te Te Te Cu Ge Rh Rh Rh Rh Rh Rh Rh Rh Rh Rh Rh Rh Rh Rh Rh Rh Rh Rh Rh Rh Rh Rh Rh Rh Rh Rh Rh Rh Rh Rh Rh Rh Rh Rh Rh Rh Rh Rh Rh Rh Rh Rh Rh Rh Rh Rh Rh Rh Rh Rh Rh Rh Rh Rh Rh Rh Rh Rh Rh Rh Rh Rh Rh Rh Rh Rh Rh Rh Rh Rh", "substrate_atoms": 64, "positions_from_the_learned_potential_A": [[3.64, 6.53, 7.91], [1.37, 9.97, 6.79], [1.09, 2.09, 7.12], [-1.35, 10.32, 7.1], [1.43, 7.29, 6.9], [-1.07, 3.93, 7.13], [2.97, 3.02, 8.61], [0.06, 0.18, 8.61], [2.91, 8.94, 8.54], [-0.08, 5.89, 8.62], [-1.58, 1.62, 10.2], [1.46, 10.46, 10.08], [-1.52, 7.54, 10.07], [1.53, 4.44, 10.17], [0.0, 3.0, 11.64], [-3.0, 5.99, 11.64], [0.0, 8.99, 11.64], [3.0, 5.99, 11.64], [-1.43, 10.49, 13.15], [1.43, 1.49, 13.15], [-1.43, 4.5, 13.15], [1.43, 7.49, 13.15], [-0.0, 0.0, 14.63], [-3.0, 8.99, 14.63], [0.0, 5.99, 14.63], [-3.0, 3.0, 14.63], [1.49, 4.56, 16.1], [-1.49, 7.43, 16.1], [-4.5, 4.56, 16.1], [4.5, 7.43, 16.1], [3.0, 5.99, 17.61], [-0.0, 8.99, 17.61], [-3.0, 5.99, 17.61], [-0.0, 3.0, 17.61], [-4.43, 7.5, 19.12], [4.43, 4.49, 19.12], [1.56, 7.5, 19.12], [-1.56, 4.49, 19.12], [-3.0, 8.99, 20.59], [-0.0, 0.0, 20.59], [3.0, 8.99, 20.59], [0.0, 5.99, 20.59], [-1.5, 1.56, 22.07], [1.5, 10.42, 22.07], [-1.5, 7.56, 22.07], [1.5, 4.43, 22.07], [0.0, 3.0, 23.57], [-3.0, 5.99, 23.57], [0.0, 8.99, 23.57], [3.0, 5.99, 23.57], [-1.47, 10.47, 25.16], [1.36, 1.37, 25.05], [-1.37, 4.59, 25.19], [1.27, 7.33, 25.0], [-5.77, 5.8, 26.74], [2.7, 3.1, 26.48], [-1.34, 4.92, 28.0], [2.99, 8.85, 26.11], [2.26, 6.13, 28.17], [-1.41, 7.6, 27.7], [1.22, 9.8, 28.07], [-1.14, 1.73, 27.71], [-3.66, 6.26, 28.11], [1.13, 3.51, 28.31], [-0.7, 3.09, 41.21], [-1.31, 4.89, 39.4], [-1.91, 6.69, 37.5], [-1.31, 4.89, 35.61], [-1.9, 6.68, 33.71], [-1.3, 4.86, 31.84], [-1.92, 6.66, 30.03], [1.69, 1.89, 41.21], [1.09, 3.69, 39.4], [0.49, 5.49, 37.5], [1.09, 3.69, 35.61], [0.5, 5.5, 33.72], [1.08, 3.7, 31.84], [0.45, 5.47, 29.89], [-1.9, 6.68, 41.21], [-2.5, 8.48, 39.4], [2.89, 4.29, 37.5], [-2.5, 8.49, 35.61], [2.9, 4.29, 33.71], [-2.48, 8.49, 31.82], [2.9, 4.27, 29.94], [4.09, 6.68, 41.21], [3.49, 8.48, 39.4], [-3.1, 4.29, 37.5], [3.49, 8.49, 35.61], [-3.11, 4.27, 33.73], [3.49, 8.49, 31.83], [-3.07, 4.3, 29.97], [0.49, 11.48, 41.21], [-0.11, 1.29, 39.4], [-0.71, 3.09, 37.5], [-0.11, 1.29, 35.61], [-0.71, 3.09, 33.72], [-0.1, 1.3, 31.82], [-0.73, 3.09, 29.87], [-3.1, 4.29, 41.21], [-3.7, 6.09, 39.4], [1.69, 1.89, 37.5], [-3.7, 6.09, 35.61], [1.7, 1.9, 33.71], [-3.7, 6.05, 31.87], [1.71, 1.88, 30.04], [2.89, 4.29, 41.21], [2.29, 6.09, 39.4], [1.69, 7.89, 37.5], [2.29, 6.09, 35.61], [1.68, 7.88, 33.69], [2.29, 6.08, 31.82], [1.69, 7.9, 29.96], [-0.7, 9.08, 41.21], [4.69, 4.89, 39.4], [4.09, 6.69, 37.5], [4.69, 4.89, 35.61], [4.09, 6.69, 33.7], [4.72, 4.89, 31.8], [4.1, 6.66, 29.94], [1.69, 7.88, 41.21], [1.09, 9.68, 39.4], [0.49, 11.48, 37.5], [1.09, 9.68, 35.61], [0.48, 11.49, 33.73], [1.07, 9.7, 31.81], [-5.5, 5.55, 29.92], [0.49, 5.49, 41.21], [-0.11, 7.28, 39.4], [-0.71, 9.08, 37.5], [-0.11, 7.29, 35.61], [-0.71, 9.09, 33.7], [-0.11, 7.29, 31.82], [-0.73, 9.09, 29.8]], "relaxed_positions_A": [[3.64, 6.53, 7.91], [1.37, 9.97, 6.79], [1.09, 2.09, 7.12], [-1.35, 10.32, 7.1], [1.43, 7.29, 6.9], [-1.07, 3.93, 7.13], [2.97, 3.02, 8.61], [0.06, 0.18, 8.61], [2.91, 8.94, 8.54], [-0.08, 5.89, 8.62], [-1.58, 1.62, 10.2], [1.46, 10.46, 10.08], [-1.52, 7.54, 10.07], [1.53, 4.44, 10.17], [0.0, 3.0, 11.64], [-3.0, 5.99, 11.64], [0.0, 8.99, 11.64], [3.0, 5.99, 11.64], [-1.43, 10.49, 13.15], [1.43, 1.49, 13.15], [-1.43, 4.5, 13.15], [1.43, 7.49, 13.15], [0.0, 0.0, 14.63], [-3.0, 8.99, 14.63], [0.0, 5.99, 14.63], [-3.0, 3.0, 14.63], [1.49, 4.56, 16.1], [-1.49, 7.43, 16.1], [-4.5, 4.56, 16.1], [4.5, 7.43, 16.1], [3.0, 5.99, 17.61], [0.0, 8.99, 17.61], [-3.0, 5.99, 17.61], [0.0, 3.0, 17.61], [-4.43, 7.5, 19.12], [4.43, 4.49, 19.12], [1.56, 7.5, 19.12], [-1.56, 4.49, 19.12], [-3.0, 8.99, 20.59], [0.0, 0.0, 20.59], [3.0, 8.99, 20.59], [0.0, 5.99, 20.59], [-1.5, 1.56, 22.07], [1.5, 10.42, 22.07], [-1.5, 7.56, 22.07], [1.5, 4.43, 22.07], [0.0, 3.0, 23.57], [-3.0, 5.99, 23.57], [0.0, 8.99, 23.57], [3.0, 5.99, 23.57], [-1.46, 10.49, 25.16], [1.36, 1.37, 25.04], [-1.37, 4.6, 25.18], [1.27, 7.32, 25.0], [-5.77, 5.82, 26.77], [2.7, 3.1, 26.48], [-1.35, 4.95, 28.06], [2.99, 8.85, 26.12], [2.26, 6.11, 28.24], [-1.41, 7.62, 27.71], [1.22, 9.8, 28.11], [-1.15, 1.76, 27.72], [-3.65, 6.26, 28.18], [1.16, 3.48, 28.35], [-0.7, 3.09, 41.24], [-1.3, 4.88, 39.43], [-1.9, 6.68, 37.53], [-1.3, 4.89, 35.64], [-1.9, 6.67, 33.75], [-1.29, 4.87, 31.88], [-1.91, 6.67, 30.04], [1.7, 1.89, 41.24], [1.1, 3.69, 39.43], [0.5, 5.49, 37.53], [1.1, 3.69, 35.64], [0.51, 5.49, 33.74], [1.09, 3.69, 31.87], [0.47, 5.47, 29.94], [-1.89, 6.68, 41.24], [-2.5, 8.48, 39.43], [2.9, 4.29, 37.53], [-2.5, 8.48, 35.64], [2.9, 4.29, 33.73], [-2.47, 8.5, 31.86], [2.91, 4.25, 29.99], [4.1, 6.68, 41.24], [3.5, 8.48, 39.43], [-3.09, 4.29, 37.53], [3.5, 8.48, 35.64], [-3.1, 4.27, 33.76], [3.5, 8.49, 31.86], [-3.06, 4.31, 29.99], [0.5, 11.48, 41.24], [-0.1, 1.29, 39.43], [-0.7, 3.09, 37.53], [-0.1, 1.29, 35.64], [-0.69, 3.08, 33.74], [-0.09, 1.27, 31.87], [-0.71, 3.09, 29.89], [-3.09, 4.28, 41.24], [-3.69, 6.08, 39.43], [1.7, 1.89, 37.53], [-3.69, 6.09, 35.64], [1.71, 1.89, 33.74], [-3.7, 6.05, 31.89], [1.71, 1.88, 30.08], [2.9, 4.28, 41.24], [2.3, 6.08, 39.43], [1.7, 7.88, 37.53], [2.3, 6.09, 35.64], [1.69, 7.88, 33.73], [2.3, 6.09, 31.85], [1.7, 7.91, 29.99], [-0.7, 9.08, 41.24], [4.7, 4.88, 39.43], [4.1, 6.68, 37.53], [4.7, 4.89, 35.64], [4.09, 6.69, 33.73], [4.72, 4.88, 31.86], [4.11, 6.66, 29.97], [1.7, 7.88, 41.24], [1.1, 9.68, 39.43], [0.5, 11.48, 37.53], [1.1, 9.68, 35.64], [0.5, 11.48, 33.76], [1.08, 9.68, 31.83], [-5.5, 5.57, 29.92], [0.5, 5.48, 41.24], [-0.1, 7.28, 39.43], [-0.7, 9.08, 37.53], [-0.1, 7.28, 35.64], [-0.69, 9.08, 33.74], [-0.1, 7.29, 31.85], [-0.72, 9.09, 29.84]], "largest_force_eV_per_A": 0.013}, "notes_on_the_results": {"known_limit": "Against measurements of liquid metals on crystals with a gap, this method's works of separation did worse than predicting no change. They are those of ideal, clean faces, and can be many times the measured ones, above all on diamond, SiC and nitrides. Our DFT code often warns that a k-mesh, which is shifted off Γ, lacks the crystal's symmetry. For 107 bulk crystals with that warning, the HSE06 gaps were within 0.1 eV of VASP's. Its effect on the slabs is untested. ", "warnings": ["Cu₂ZnGeTe₄'s bare levels, and so the dipole, are those of its partly filled plane, and may be far from a real surface's. So may the line-up, where the crystals hardly bond.", "The Fermi level has reached r²SCAN's own conduction band, whose carriers hold it back, so the barriers are less sure. The edges are read just behind the relaxed atoms.", "The joined cell has rearranged, moving an atom of Cu in Cu₂ZnGeTe₄ by 2.3 Å, and another search could end elsewhere.", "The crystals have begun to react or mix, and the values include that. These atoms have lost at least half of their shortest bonds to their own crystal, and are bonded to the other: 1 Te of Cu₂ZnGeTe₄ (from Zn to Rh).", "Alone, the slab of Cu₂ZnGeTe₄ has rearranged, moving an atom of Cu by 1.7 Å, much as in the joined cell. Its bare levels are that slab's, and the work is measured against it."]}, "run_times": ["structure search with the learned potential PET-MAD and D3 (134 atoms): 288 s on 16 vCPUs (AMD EPYC).", "r²SCAN+rVV10 potentials and edges of a bulk crystal in our DFT code (8 atoms): 10 s on 16 vCPUs (AMD EPYC).", "HSE06 band edges of a bulk crystal in our DFT code (8 atoms): 16 s on 16 vCPUs (AMD EPYC).", "r²SCAN+rVV10 relaxation of a slab in our DFT code, 3 runs (64 to 134 atoms): 69 to 429 s each on 16 vCPUs (Intel Xeon).", "r²SCAN+rVV10 single point of a slab in our DFT code (134 atoms): 493 s on 60 vCPUs (Intel Xeon).", "r²SCAN+rVV10 single point of a slab in our DFT code, 2 runs (64 to 70 atoms): 95 to 160 s each on 16 vCPUs (Intel Xeon)."]}